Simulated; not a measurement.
{"formula": "Sr6InRu2O12", "space_group": "C2/m", "property": "lattice thermal conductivity", "of": {"temperature_K": 300}, "method": {"name": "harmonic phonons by finite displacements in r²SCAN", "program": "Our DFT code for the forces and phonopy 4.13 for the interpolation, with our own scripts for the force constants and sums", "known_error": "In our tests of r²SCAN, 11 of 136 crystals with a measured structure had an imaginary mode, and in 7 crystals whose lowest mode was at 20i to 73i cm⁻¹, VASP's lay within 9 cm⁻¹ of it."}, "notes": ["The electrons are smeared by 0.15 eV, which weakens any anomaly that comes from the Fermi surface.", "The k-points can move a metal's low modes far: in our tests a denser mesh raised one by half in one metal, and made a large imaginary one real in another.", "The spectrum is that of this magnetic state, and weak moments that the real metal lacks could hide an instability.", "Wavevectors q are in the reciprocal axes of the conventional cell.", "The remaining notes are on the crystal's structure and ground state.", "Without a U, r²SCAN can turn an insulating oxide or halide with moments into a metal.", "r²SCAN can give a metal moments that are too large, or that the real one lacks, and can choose the wrong order."], "caution": "Some of these results are doubtful; see the notes after them.", "structure": {"cell": {"a": 17.016, "b": 5.668, "c": 6.861, "beta": 114.34}, "sites": [["Sr", "4i", 0.1204, 0, 0.7147], ["Sr", "4i", 0.2128, 0, 0.2879], ["Sr", "4i", 0.4494, 0, 0.713], ["In", "2a", 0, 0, 0], ["Ru", "4i", 0.3316, 0, 0.0038], ["O", "4e", 0.25, 0.25, 0], ["O", "4i", 0.0616, 0, 0.337], ["O", "4i", 0.2799, 0, 0.6844], ["O", "4i", 0.3806, 0, 0.3197], ["O", "8j", 0.0866, 0.2628, -0.0073]], "relaxed_in": "r²SCAN", "starting_structure": "a guess, made by putting other elements into another crystal's structure, and relaxing or resizing it with learned potentials"}, "values": {"conductivity_W_per_m_K": null}, "ground_state": {"method": "r²SCAN", "program": "our DFT code", "energy_above_hull_meV_per_atom": 0, "magnetic_order": "ferromagnetic", "kind_of_order_is_decided_in_this_method": false}, "notes_on_the_results": {"notes": ["No conductivity was calculated, since the Boltzmann equation needs every phonon to be real.", "The imaginary modes weren't calculated again with more k-points, although too few can make one where the bands are steep.", "There are imaginary modes at 2 of the 6 wavevectors that were calculated. The lowest calculated mode is 70i cm⁻¹ at the zone-boundary point q = (1, 0, 0). It has 77% of its kinetic energy on O and 23% on Sr. O moves furthest. So in r²SCAN the crystal would distort at 0 K, but that functional can invent such a mode in a magnetic metal. In our test it gave a stable ferromagnet (hcp Co) a mode of about 250i cm⁻¹ in two codes, where PBEsol has a real one at 266 cm⁻¹.", "The remaining notes are on the crystal's structure and ground state.", "The magnetic order is undecided, since the lowest states are too close to rank with confidence.", "The ground state leaves out spin–orbit coupling, which is strong on Ru, and can change or remove the moments, and with them the order and any gap."]}, "run_times": {"this_property": ["Our DFT code, r²SCAN single point, 173 runs (spin-polarised): from 38 s (21 atoms, 192 k-points) to 3.4 min (42 atoms, 96 k-points) on 16 vCPUs, summing to 5.9 h.", "phonopy, phonon spectrum and thermal properties from given force constants (21 atoms): 3 s on 4 vCPUs (AMD EPYC).", "phonopy, phonon density of states from given force constants (21 atoms): 2 s on 4 vCPUs (AMD EPYC).", "Together these used 94 vCPU-hours."]}}